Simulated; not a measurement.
{"formula": "Ba2Ru3O9", "space_group": "I23", "property": "Bader charges", "method": {"name": "r²SCAN, with Bader's analysis of the density", "program": "our DFT code", "known_error": "In our tests on over 100 crystals, our DFT code's and VASP's mean charges of an element differed by 0.01 e in the median, and by about 0.3 e at most, in perchlorates, where our DFT code's match a calculation with all the electrons."}, "notes": ["A Bader charge is not an oxidation state: in a salt it's usually smaller, and in an alloy it also counts how the atoms share the space.", "Our own script averages the atoms' charges, and gives any maximum of the density on a bond between two like atoms of a non-metal or metalloid to those atoms.", "Electrons between the atoms, as in an electride, count as an atom's unless the density has a maximum there.", "The remaining notes are on the crystal's structure and ground state.", "Without a U, r²SCAN can turn an insulating oxide or halide with moments into a metal.", "r²SCAN can give a metal moments that are too large, or that the real one lacks, and can choose the wrong order."], "caution": "The crystal's structure or ground state is in some doubt; see the notes after the results.", "structure": {"cell": {"a": 9.404}, "sites": [["Ba", "8c", 0.1881, 0.1881, 0.1881], ["Ru", "12e", 0.3495, 0.5, 0], ["O", "12d", 0.3515, 0, 0], ["O", "24f", 0.0156, 0.3507, 0.7066]], "relaxed_in": "r²SCAN", "starting_structure": "a guess, made by putting other elements into another crystal's structure, and relaxing or resizing it with learned potentials"}, "values": {"mean_charges_e": {"Ba": 1.65, "Ru": 2.02, "O": -1.04}, "mean_basin_volumes_Å3": {"Ba": 25.0, "Ru": 9.9, "O": 13.3}}, "ground_state": {"method": "r²SCAN", "program": "our DFT code", "energy_above_hull_meV_per_atom": 0, "magnetic_order": "antiferromagnetic"}, "notes_on_the_results": {"notes": ["The basins leave out 4% of the cell, where the density is under 0.001 electrons per bohr³.", "The remaining notes are on the crystal's structure and ground state.", "The ground state leaves out spin–orbit coupling, which is strong on Ru, and can change or remove the moments, and with them the order and any gap."]}, "run_times": {"this_property": ["Our DFT code, r²SCAN single point with Bader charges (56 atoms, 108 k-points, spin-polarised): 2.8 min on 16 vCPUs (AMD EPYC)."]}}